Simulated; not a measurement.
{"material": "I-43m Ca₄Al₆O₁₃(100) on F-43m LuNiSb(100)", "family": "junctions of semiconductors and insulators", "design": {"substrate": "LuNiSb", "film": "Ca4Al6O13", "fit": 1}, "method": "One abrupt interface between two stoichiometric slabs in vacuum, at 0 K, with the film strained to the substrate. Indices are on the axes of each space group's standard setting. Each crystal was relaxed beforehand in r²SCAN+rVV10 in VASP. The learned potential PET-MAD ranked its faces and endings, and with D3 chose the arrangement, and but for magnetic metals and some other magnets set the film's thinning and inner displacements and each slab's far face, which DFT holds as they are. r²SCAN+rVV10 in our DFT code (PAW, 480 eV, dipole correction) relaxed up to 6 Å on each side of the interface, and the same atoms of each slab alone, for up to three pairs of endings. The values are those of the pair with the highest work of separation less the cost of its two cuts, which is the potential's less what the bare slabs gain in DFT. Band edges are those of the unstrained bulk crystals in HSE06, plus any spin–orbit shift from r²SCAN in VASP, lined up by the atoms' potentials in each slab's middle, and followed to the interface along any field there.", "check_against_measurements": {"summary": "The valence offsets were compared with published measurements on 103 pairs, whatever face was measured, and the conduction offsets on 40, many of them derived from measured gaps. They were 0.91 and 0.93 eV off (root mean square). Half of the valence offsets were within 0.38 eV, but 19 missed by over 1 eV, and the worst by 3.9 eV. Sorted afterwards, those with a face that is said to be made neutral by a partly filled plane, or with a warning of a field, did no better than predicting no change, and those with a gap of over 6 eV were about 1.2 eV off. The work and the dipole are unchecked. About a fifth of the library was added after this comparison: most of its magnets, ordered alloys and semimetals, every crystal of over 24 atoms, and those with Pr, Nd or a noble gas.", "properties": {"valence offset": {"bar": "missed, with a mean error in a change of 0.92 eV, against a bar of 0.35 and 1.76 for predicting no change", "least_change_taken_as_resolved": "0.95 eV"}, "conduction offset": {"bar": "missed, with a mean error in a change of 0.70 eV, against a bar of 0.35 and 1.42 for predicting no change", "least_change_taken_as_resolved": "0.95 eV"}}}, "known_limit": "Where our DFT code holds a lanthanide's 4f shell in the core, it uses pslibrary's PAW files with an added f projector. That projector was set by agreement with VASP, so a repeat in VASP isn't wholly independent.", "warnings": ["The 4f electrons of Lu are held in the core, as for a trivalent atom, by pslibrary's PAW files with an added f projector that was set by agreement with VASP.", "Nothing tests how far the two crystals would react in time, or whether this interface could be grown. Other faces, endings or oxygen contents can give very different values."], "caution": "Some of these results are doubtful; see the notes after them.", "substrate": {"formula": "LuNiSb", "space_group": "F-43m", "lattice_lengths_A": [6.199, 6.199, 6.199], "face": "(100)", "cells_in_the_ending": 2, "outer_planes_before_relaxing": "Ni, Lu₂Sb₂ at 1.5 Å", "on_the_relaxed_bare_face": "each element's outermost atom lies at a depth of 0.0 Å for Ni, 1.1 Å for Sb and 1.2 Å for Lu", "hse06_gap_eV": 0.34, "r2scan_rvv10_gap_without_spin_orbit_coupling_eV": 0.32, "spin_orbit_coupling_included": true, "bare_ionisation_energy_eV": 3.76, "bare_electron_affinity_eV": 3.42}, "film": {"formula": "Ca4Al6O13", "space_group": "I-43m", "lattice_lengths_A": [8.784, 8.784, 8.784], "face": "(100)", "cells_in_the_ending": 1, "outer_planes_before_relaxing": "CaO, Al at 1.0 Å, CaO₃ at 1.9 Å, O₂ at 2.4 Å (the cut goes through a plane of Ca₂O₄, and leaves it partly filled, with CaO)", "on_the_relaxed_bare_face": "each element's outermost atom lies at a depth of 0.0 Å for O, 0.4 Å for Al and 1.0 Å for Ca", "note": "The lattice lengths are the unstrained crystal's, and the bare levels the strained film's.", "hse06_gap_eV": 5.6, "r2scan_rvv10_gap_without_spin_orbit_coupling_eV": 4.43, "spin_orbit_coupling_included": false, "bare_ionisation_energy_eV": 7.03, "bare_electron_affinity_eV": 1.43}, "fit": "1 cell of Ca₄Al₆O₁₃(100) on 4 of LuNiSb(100), with [010] along [01-1], in 76.8 Å² and 211 atoms; the film is strained by −0.2% and −0.2% in the plane and +0.3% along its normal", "values": {"valence_offset_eV": -4.48, "conduction_offset_eV": 0.77, "work_of_separation_J_per_m2": 1.49, "shortest_distance_across_A": 2.03, "interface_dipole_eV": -1.22, "alignment": "straddling (type I), with the lower conduction edge in LuNiSb and the higher valence edge in LuNiSb"}, "standard_errors": {}, "definitions": {"valence_offset_eV": "The film's valence edge less the substrate's.", "conduction_offset_eV": "The film's conduction edge less the substrate's.", "work_of_separation_J_per_m2": "The energy to part the interface into two relaxed slabs, with the film still strained.", "shortest_distance_across_A": "The shortest distance between an atom of the substrate and one of the film.", "interface_dipole_eV": "How far joining raises the film's levels against the substrate's, from where a common vacuum level puts them."}, "search": ["the learned potential PET-MAD, with D3's dispersion, relaxed 32 placings, and has a work of separation of 1.49 J/m² for this one", "LuNiSb(100) is made neutral by a partly filled outer plane, and ends, before relaxing and in 2 cells of its face, in Ni, Lu₂Sb₂ at 1.5 Å", "Ca₄Al₆O₁₃ ends, before relaxing and in one cell of its face, in CaO, Al at 1.0 Å, CaO₃ at 1.9 Å, O₂ at 2.4 Å (the cut goes through a plane of Ca₂O₄, and leaves it partly filled, with CaO)"], "other_endings": [], "bonding": "shortest distance across 2.03 Å (O–Lu, the film's atom first); contacts within 1.17 times their covalent radii and 0.7 Å of both atoms' shortest: O–Lu 5.2 per nm² at 2.03–2.18 Å, O–Ni 2.6 per nm² at 2.04–2.17 Å, Al–Ni 2.6 per nm² at 2.45–2.49 Å, Ca–Ni 1.3 per nm² at 2.62 Å, Ca–Sb 1.3 per nm² at 3.36 Å", "structure": {"cell_A": [[0.0, 8.766, 0.0], [-8.766, 0.0, 0.0], [0.0, 0.0, 60.48]], "symbols": "Ni Lu Sb Lu Sb Ni Ni Lu Sb Lu Sb Ni Ni Lu Sb Lu Sb Ni Ni Lu Sb Lu Sb Ni Ni Lu Sb Lu Sb Ni Ni Lu Sb Lu Sb Ni Ni Lu Sb Lu Sb Ni Ni Lu Sb Lu Sb Ni Ni Lu Sb Lu Sb Ni Ni Lu Sb Lu Sb Ni Ni Lu Sb Lu Sb Ni Ni Lu Sb Lu Sb Ni Ni Lu Sb Lu Sb Ni Ni Lu Sb Lu Sb Ni Ni Lu Sb Lu Sb Ni Ni Lu Sb Lu Sb Ni O Ca Al Ca O O O O O Al Al Al Al O O O O O O O Ca Ca Al Al Ca Ca O O O O O O Al Al Al Al O O O O O O O Ca Ca Al Al Ca Ca O O O O O O Al Al Al Al O O O O O O O Ca Ca Al Al Ca Ca O O O O O O Al Al Al Al O O O O O O O Ca Ca Al Al Ca Ca O O O O O O Al Al Al Al O O O O O O Ca Al Ca O", "substrate_atoms": 96, "positions_from_the_learned_potential_A": [[-0.0, 6.57, 6.84], [-2.26, 6.57, 8.07], [-0.0, 4.37, 7.99], [-2.13, 2.19, 8.07], [-4.38, 4.39, 7.99], [-2.19, 4.38, 9.61], [-6.57, 4.38, 9.61], [-4.38, 4.38, 11.14], [-2.19, 2.19, 11.15], [-0.0, 4.39, 11.14], [-6.58, 2.19, 11.15], [0.0, 6.57, 12.69], [0.0, 2.19, 12.69], [-2.19, 6.57, 14.24], [0.0, 4.38, 14.24], [-2.19, 2.19, 14.24], [0.0, 0.0, 14.24], [-2.19, 4.38, 15.79], [-6.57, 4.38, 15.79], [-4.38, 4.38, 17.34], [-2.19, 2.19, 17.34], [0.0, 4.38, 17.34], [-6.57, 2.19, 17.34], [0.0, 6.57, 18.89], [0.0, 2.19, 18.89], [-2.19, 6.57, 20.44], [0.0, 4.38, 20.44], [-2.19, 2.19, 20.44], [0.0, 0.0, 20.44], [-2.19, 4.38, 21.99], [-6.57, 4.38, 21.99], [-4.38, 4.38, 23.54], [-2.19, 2.19, 23.54], [0.0, 4.38, 23.54], [-6.57, 2.19, 23.54], [0.0, 6.57, 25.09], [0.0, 2.19, 25.09], [-2.21, 6.61, 26.62], [-8.76, 4.38, 26.58], [-2.2, 2.18, 26.61], [-8.76, 8.76, 26.7], [-2.26, 4.41, 28.11], [-6.52, 4.37, 28.14], [-8.75, 8.64, 29.99], [-2.17, 2.2, 29.64], [-0.04, 4.8, 29.54], [-6.52, 2.2, 29.73], [-8.72, 2.51, 30.65], [-4.38, 2.19, 6.84], [-6.64, 2.19, 8.07], [-4.39, 8.75, 7.99], [-6.51, 6.57, 8.07], [-0.0, 0.01, 7.99], [-6.58, 8.76, 9.61], [-2.19, 8.76, 9.61], [-8.76, 8.76, 11.14], [-6.57, 6.57, 11.15], [-4.39, 0.0, 11.14], [-2.2, 6.57, 11.15], [-4.38, 2.19, 12.69], [-4.38, 6.57, 12.69], [-6.57, 2.19, 14.24], [-4.38, 0.0, 14.24], [-6.57, 6.57, 14.24], [-4.38, 4.38, 14.24], [-6.57, 0.0, 15.79], [-2.19, 0.0, 15.79], [0.0, 0.0, 17.34], [-6.57, 6.57, 17.34], [-4.38, 0.0, 17.34], [-2.19, 6.57, 17.34], [-4.38, 2.19, 18.89], [-4.38, 6.57, 18.89], [-6.57, 2.19, 20.44], [-4.38, 0.0, 20.44], [-6.57, 6.57, 20.44], [-4.38, 4.38, 20.44], [-6.57, 0.0, 21.99], [-2.19, 0.0, 21.99], [0.0, 0.0, 23.54], [-6.57, 6.57, 23.54], [-4.38, 0.0, 23.54], [-2.19, 6.57, 23.54], [-4.38, 2.19, 25.09], [-4.38, 6.57, 25.09], [-6.57, 2.16, 26.64], [-4.39, 0.01, 26.7], [-6.56, 6.59, 26.64], [-4.39, 4.37, 26.63], [-6.5, 0.0, 28.26], [-2.25, 0.02, 28.22], [-4.31, 4.25, 29.9], [-6.41, 6.56, 29.68], [-4.36, 0.14, 30.39], [-2.41, 6.64, 29.68], [-4.56, 6.46, 31.42], [-0.78, 2.52, 53.64], [-0.62, 0.29, 53.55], [-2.3, 3.02, 53.06], [-8.67, 4.74, 52.43], [-8.7, 7.1, 52.53], [-2.2, 4.61, 52.47], [-3.59, 2.03, 52.63], [-1.83, 0.12, 51.81], [-4.43, 6.37, 51.97], [-3.11, 5.47, 51.25], [-5.17, 7.47, 50.96], [-3.17, 1.09, 51.22], [-0.85, 7.61, 51.11], [-7.84, 3.65, 50.78], [-4.46, 0.17, 50.46], [-1.92, 6.44, 50.37], [-8.69, 8.46, 49.89], [-6.31, 6.86, 49.86], [-2.44, 2.02, 49.92], [-3.88, 4.51, 49.99], [-6.15, 4.55, 49.75], [-0.17, 2.0, 49.77], [-3.14, 3.31, 48.96], [-7.51, 7.7, 48.87], [-4.45, 0.32, 48.11], [-1.78, 6.32, 48.11], [-4.38, 2.55, 47.98], [-1.93, 4.07, 47.96], [-6.67, 0.13, 47.91], [-8.33, 6.51, 47.9], [-6.29, 4.54, 47.51], [-8.74, 2.08, 47.51], [-7.52, 1.12, 46.72], [-0.94, 3.31, 46.72], [-7.52, 5.5, 46.72], [-5.32, 3.31, 46.72], [-3.13, 7.69, 46.72], [-8.74, 4.54, 45.93], [-6.29, 2.08, 45.93], [-4.36, 4.1, 45.49], [-1.91, 2.52, 45.49], [-6.73, 6.47, 45.49], [-8.3, 0.15, 45.49], [-1.79, 0.27, 45.36], [-4.48, 6.35, 45.36], [-7.52, 7.69, 44.52], [-3.13, 3.31, 44.52], [-0.09, 4.66, 43.68], [-6.17, 1.97, 43.68], [-8.74, 6.91, 43.55], [-6.29, 8.48, 43.55], [-2.35, 4.54, 43.55], [-3.92, 2.08, 43.55], [-1.91, 0.16, 43.11], [-4.36, 6.47, 43.11], [-3.13, 5.5, 42.32], [-5.33, 7.69, 42.32], [-3.13, 1.12, 42.32], [-0.94, 7.69, 42.32], [-7.52, 3.31, 42.32], [-4.36, 0.16, 41.53], [-1.91, 6.47, 41.53], [-8.74, 8.48, 41.09], [-6.29, 6.91, 41.09], [-2.35, 2.08, 41.09], [-3.92, 4.54, 41.09], [-6.17, 4.66, 40.96], [-0.09, 1.97, 40.96], [-3.13, 3.31, 40.12], [-7.52, 7.69, 40.12], [-4.48, 0.27, 39.27], [-1.79, 6.35, 39.27], [-4.36, 2.52, 39.15], [-1.91, 4.1, 39.15], [-6.73, 0.15, 39.15], [-8.3, 6.47, 39.15], [-6.29, 4.54, 38.7], [-8.74, 2.08, 38.7], [-7.52, 1.12, 37.91], [-0.94, 3.31, 37.91], [-7.52, 5.5, 37.91], [-5.32, 3.31, 37.91], [-3.13, 7.69, 37.91], [-8.74, 4.54, 37.13], [-6.29, 2.08, 37.13], [-4.46, 4.01, 36.62], [-1.79, 2.61, 36.57], [-6.68, 6.53, 36.67], [-8.26, 0.17, 36.55], [-1.86, 0.27, 36.37], [-4.4, 6.3, 36.6], [-7.4, 7.71, 35.57], [-3.15, 3.3, 35.73], [-0.39, 4.58, 34.96], [-5.92, 2.05, 35.01], [-8.47, 6.77, 34.51], [-6.36, 8.61, 34.37], [-2.76, 4.76, 34.88], [-3.69, 1.84, 34.93], [-1.59, 0.13, 34.01], [-3.97, 7.16, 34.56], [-3.35, 5.82, 33.58], [-5.01, 7.97, 33.36], [-2.81, 1.34, 33.49], [-0.78, 7.46, 33.29], [-7.43, 3.34, 34.01], [-4.13, 0.6, 32.54], [-1.68, 5.97, 32.93], [-8.71, 8.29, 32.0], [-1.77, 2.73, 33.1], [-3.68, 4.59, 32.12], [-8.51, 1.55, 33.12], [-1.85, 4.23, 32.15], [-6.93, 4.87, 32.52], [-0.17, 4.33, 31.59]], "relaxed_positions_A": [[0.0, 6.57, 6.84], [-2.26, 6.57, 8.07], [-0.0, 4.37, 7.99], [-2.13, 2.19, 8.07], [-4.38, 4.39, 7.99], [-2.19, 4.38, 9.61], [-6.57, 4.38, 9.61], [-4.38, 4.38, 11.14], [-2.19, 2.19, 11.15], [-0.0, 4.39, 11.14], [-6.58, 2.19, 11.15], [0.0, 6.57, 12.69], [0.0, 2.19, 12.69], [-2.19, 6.57, 14.24], [0.0, 4.38, 14.24], [-2.19, 2.19, 14.24], [0.0, 0.0, 14.24], [-2.19, 4.38, 15.79], [-6.57, 4.38, 15.79], [-4.38, 4.38, 17.34], [-2.19, 2.19, 17.34], [0.0, 4.38, 17.34], [-6.57, 2.19, 17.34], [0.0, 6.57, 18.89], [0.0, 2.19, 18.89], [-2.19, 6.57, 20.44], [0.0, 4.38, 20.44], [-2.19, 2.19, 20.44], [0.0, 0.0, 20.44], [-2.19, 4.38, 21.99], [-6.57, 4.38, 21.99], [-4.38, 4.38, 23.54], [-2.19, 2.19, 23.54], [0.0, 4.38, 23.54], [-6.57, 2.19, 23.54], [0.0, 6.57, 25.09], [0.0, 2.19, 25.09], [-2.21, 6.57, 26.62], [-8.76, 4.38, 26.57], [-2.2, 2.19, 26.61], [-8.77, 8.75, 26.69], [-2.26, 4.39, 28.15], [-6.52, 4.36, 28.14], [-8.73, 8.61, 30.0], [-2.15, 2.14, 29.6], [-0.03, 4.81, 29.55], [-6.57, 2.16, 29.69], [-8.75, 2.52, 30.69], [-4.38, 2.19, 6.84], [-6.64, 2.19, 8.07], [-4.39, 8.75, 7.99], [-6.51, 6.57, 8.07], [-0.0, 0.01, 7.99], [-6.58, 8.76, 9.61], [-2.19, 8.76, 9.61], [-8.76, 8.76, 11.14], [-6.57, 6.57, 11.15], [-4.39, 0.0, 11.14], [-2.2, 6.57, 11.15], [-4.38, 2.19, 12.69], [-4.38, 6.57, 12.69], [-6.57, 2.19, 14.24], [-4.38, 0.0, 14.24], [-6.57, 6.57, 14.24], [-4.38, 4.38, 14.24], [-6.57, 0.0, 15.79], [-2.19, 0.0, 15.79], [0.0, 0.0, 17.34], [-6.57, 6.57, 17.34], [-4.38, 0.0, 17.34], [-2.19, 6.57, 17.34], [-4.38, 2.19, 18.89], [-4.38, 6.57, 18.89], [-6.57, 2.19, 20.44], [-4.38, 0.0, 20.44], [-6.57, 6.57, 20.44], [-4.38, 4.38, 20.44], [-6.57, 0.0, 21.99], [-2.19, 0.0, 21.99], [0.0, 0.0, 23.54], [-6.57, 6.57, 23.54], [-4.38, 0.0, 23.54], [-2.19, 6.57, 23.54], [-4.38, 2.19, 25.09], [-4.38, 6.57, 25.09], [-6.57, 2.16, 26.64], [-4.38, -0.0, 26.68], [-6.55, 6.57, 26.63], [-4.39, 4.37, 26.63], [-6.51, -0.02, 28.24], [-2.24, -0.01, 28.18], [-4.3, 4.23, 29.97], [-6.38, 6.56, 29.68], [-4.38, 0.13, 30.44], [-2.41, 6.67, 29.66], [-4.59, 6.43, 31.51], [-0.8, 2.53, 53.64], [-0.64, 0.3, 53.55], [-2.33, 3.03, 53.07], [-8.7, 4.75, 52.43], [-8.72, 7.11, 52.53], [-2.22, 4.62, 52.47], [-3.62, 2.04, 52.63], [-1.85, 0.13, 51.81], [-4.45, 6.38, 51.97], [-3.14, 5.48, 51.25], [-5.2, 7.48, 50.96], [-3.19, 1.09, 51.23], [-0.87, 7.62, 51.11], [-7.87, 3.65, 50.78], [-4.48, 0.18, 50.46], [-1.94, 6.45, 50.37], [-8.71, 8.47, 49.89], [-6.34, 6.87, 49.86], [-2.46, 2.03, 49.92], [-3.9, 4.52, 49.99], [-6.18, 4.56, 49.75], [-0.19, 2.0, 49.77], [-3.17, 3.32, 48.96], [-7.53, 7.7, 48.87], [-4.47, 0.33, 48.11], [-1.81, 6.32, 48.11], [-4.41, 2.55, 47.98], [-1.95, 4.08, 47.96], [-6.7, 0.14, 47.91], [-8.35, 6.52, 47.9], [-6.31, 4.55, 47.51], [-8.77, 2.09, 47.51], [-7.54, 1.13, 46.72], [-0.97, 3.32, 46.72], [-7.54, 5.51, 46.72], [-5.35, 3.32, 46.72], [-3.16, 7.7, 46.72], [-8.77, 4.55, 45.93], [-6.31, 2.09, 45.93], [-4.38, 4.11, 45.49], [-1.93, 2.53, 45.49], [-6.75, 6.48, 45.49], [-8.33, 0.16, 45.49], [-1.81, 0.28, 45.37], [-4.5, 6.36, 45.37], [-7.54, 7.7, 44.52], [-3.16, 3.32, 44.52], [-0.12, 4.66, 43.68], [-6.19, 1.97, 43.68], [-8.77, 6.92, 43.55], [-6.31, 8.49, 43.55], [-2.37, 4.54, 43.55], [-3.94, 2.09, 43.55], [-1.93, 0.16, 43.11], [-4.38, 6.47, 43.11], [-3.16, 5.51, 42.32], [-5.35, 7.7, 42.32], [-3.16, 1.13, 42.32], [-0.96, 7.7, 42.32], [-7.54, 3.32, 42.32], [-4.38, 0.16, 41.53], [-1.93, 6.47, 41.53], [-8.77, 8.49, 41.09], [-6.31, 6.92, 41.09], [-2.37, 2.09, 41.09], [-3.94, 4.54, 41.09], [-6.19, 4.66, 40.96], [-0.12, 1.97, 40.96], [-3.16, 3.32, 40.12], [-7.54, 7.7, 40.12], [-4.5, 0.28, 39.27], [-1.81, 6.36, 39.27], [-4.38, 2.53, 39.15], [-1.93, 4.11, 39.15], [-6.75, 0.16, 39.15], [-8.33, 6.48, 39.15], [-6.31, 4.55, 38.7], [-8.77, 2.09, 38.7], [-7.54, 1.13, 37.92], [-0.97, 3.32, 37.92], [-7.54, 5.51, 37.92], [-5.35, 3.32, 37.92], [-3.16, 7.7, 37.92], [-8.77, 4.55, 37.13], [-6.31, 2.09, 37.13], [-4.48, 4.02, 36.63], [-1.81, 2.63, 36.56], [-6.69, 6.55, 36.7], [-8.3, 0.16, 36.57], [-1.92, 0.27, 36.34], [-4.4, 6.31, 36.58], [-7.41, 7.73, 35.58], [-3.18, 3.32, 35.72], [-0.45, 4.55, 34.97], [-5.94, 2.11, 34.99], [-8.43, 6.75, 34.49], [-6.35, 8.65, 34.42], [-2.84, 4.78, 34.85], [-3.7, 1.85, 34.93], [-1.56, 0.16, 34.0], [-3.88, 7.28, 34.62], [-3.38, 5.9, 33.57], [-4.98, 8.0, 33.4], [-2.8, 1.37, 33.49], [-0.77, 7.47, 33.3], [-7.46, 3.41, 34.0], [-4.12, 0.64, 32.54], [-1.68, 5.98, 32.98], [-8.68, 8.26, 32.01], [-1.74, 2.76, 33.15], [-3.62, 4.56, 32.02], [-8.5, 1.56, 33.11], [-1.84, 4.26, 32.2], [-7.09, 5.14, 32.64], [-0.19, 4.35, 31.56]], "largest_force_eV_per_A": 0.076}, "notes_on_the_results": {"warnings": ["The slab of LuNiSb carries a field, by which its levels are put 0.22 eV higher at the interface than in its middle. The values are less sure for that.", "LuNiSb's bare levels, and so the dipole, are those of its partly filled plane, and may be far from a real surface's. So may the line-up, where the crystals hardly bond.", "Ca₄Al₆O₁₃'s bare levels, and so the dipole, are those of its partly filled plane, and may be far from a real surface's. So may the line-up, where the crystals hardly bond.", "The joined cell has next to no gap in r²SCAN, so the offsets depend on how the states there are filled.", "The joined cell has rearranged, moving an atom of Ca in Ca₄Al₆O₁₃ by 4.3 Å, and another search could end elsewhere.", "Alone, the slab of Ca₄Al₆O₁₃ has rearranged, moving an atom of Ca by 3.2 Å. Its bare levels are that slab's, and the work is measured against it."]}, "run_times": ["structure search with the learned potential PET-MAD and D3 (211 atoms): 670 s on 16 vCPUs (Intel Xeon).", "r²SCAN+rVV10 potentials and edges of a bulk crystal in our DFT code (3 atoms): 5 s on 16 vCPUs (AMD EPYC).", "HSE06 band edges of a bulk crystal in our DFT code (3 atoms): 75 s on 16 vCPUs (AMD EPYC).", "r²SCAN+rVV10 potentials and edges of a bulk crystal in our DFT code (23 atoms): 21 s on 16 vCPUs (Intel Xeon).", "HSE06 band edges of a bulk crystal in our DFT code (23 atoms): 90 s on 16 vCPUs (AMD EPYC).", "r²SCAN+rVV10 relaxation of a slab in our DFT code, 2 runs (96 to 211 atoms): 1,715 to 11,600 s each on 16 vCPUs (Intel Xeon).", "r²SCAN+rVV10 single point of a slab in our DFT code (211 atoms): 2,259 s on 60 vCPUs (AMD EPYC).", "r²SCAN+rVV10 single point of a slab in our DFT code (96 atoms): 3,226 s on 16 vCPUs (Intel Xeon).", "r²SCAN+rVV10 relaxation of a slab in our DFT code (115 atoms): 78 s on 16 vCPUs (Intel Xeon).", "r²SCAN+rVV10 single point of a slab in our DFT code (115 atoms): 203 s on 16 vCPUs (Intel Xeon)."]}